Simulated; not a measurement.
{"formula": "K2AtBr", "space_group": "R-3m", "property": "orbital make-up of the electronic states", "method": {"name": "r²SCAN+rVV10, with Löwdin's projections of the states", "program": "our DFT code", "known_error": "In our tests on 61 crystals, our DFT code and VASP agreed within 0.05 eV on a centre and 1 point on a share nine times in ten, but another choice of orbitals often changes a share by 10 to 60% of itself, and typically moves a centre by 0.1 eV, or by 0.3 for an early metal's d and 0.7 for a metal's p."}, "notes": ["Our DFT code projects the states on free atoms' orbitals, made orthogonal by Löwdin's method, and our own script averages over energy, so counts and shares are approximate.", "A shell's centre is the mean energy of the middle 80% of its filled states, over all its element's atoms, and its marks are the means around their 10% and 90% points. Its count includes its share of the bonds, so a formally empty shell has one too.", "Energies are from the valence-band top, and states are counted down to −17 eV. A shell may have gaps between its marks, so its centre is a mean and needn't be a level. Weight in a distant band can pull a mark far out, and the centre too.", "The shares of the highest filled and the lowest empty state are means over any states that are degenerate with them. Those within 0.3 eV can differ, since a flatter band nearby can outweigh that state.", "These states are calculated without spin–orbit coupling, which would split At 6p and Br 4p.", "The remaining notes are on the crystal's structure and ground state.", "Nearly all the compounds of At from which the hull is built are copies of like elements' compounds, so a missing competing phase is likelier than usual.", "Spin–orbit coupling, left out unless a result names it, is strong in At. In our r²SCAN tests it raised four astatides' formation energies by 0.2 eV per At atom, lowered KAtF₄'s by as much, and narrowed the astatides' gaps by up to 0.9 eV.", "The gap in r²SCAN+rVV10 is typically 20 to 30% too narrow, by our tests.", "With spin–orbit coupling a gap in r²SCAN+rVV10 is usually too narrow, so it needn't be nearer the real one than the gap without."], "caution": "Some of these results are doubtful; see the notes after them.", "structure": {"cell": {"a": 4.84, "c": 23.853}, "sites": [["K", "6c", 0, 0, 0.2417], ["At", "3a", 0, 0, 0], ["Br", "3b", 0, 0, 0.5]], "relaxed_in": "r²SCAN+rVV10", "starting_structure": "a guess, made by putting other elements into another crystal's structure, with its cell estimated from like compounds, by learned potentials and a fit to DFT's volumes"}, "values": {"filled_shells": {"K 3p": {"electrons_per_atom": 6.0, "centre_eV": -12.71, "lower_mark_eV": -12.9, "upper_mark_eV": -12.5}, "At 6p": {"electrons_per_atom": 5.7, "centre_eV": -0.67, "lower_mark_eV": -1.2, "upper_mark_eV": -0.2}, "Br 4p": {"electrons_per_atom": 5.8, "centre_eV": -1.74, "lower_mark_eV": -2.0, "upper_mark_eV": -1.4}}, "shares_within_0.3_eV_of_the_valence_band_top_percent": {"At 6p": 98, "Br 4p": 1, "the rest": 1}, "shares_within_0.3_eV_of_the_conduction_band_bottom_percent": {"At 6p": 2, "Br 4p": 1, "the rest": 97}, "shares_of_the_highest_filled_state_percent": {"At 6p": 98, "Br 4p": 1, "the rest": 1}, "shares_of_the_lowest_empty_state_percent": {"the rest": 100}}, "ground_state": {"method": "r²SCAN+rVV10", "program": "our DFT code", "energy_above_hull_meV_per_atom": 11, "magnetic_order": "none"}, "notes_on_the_results": {"notes": ["The highest energy at which K 3p holds most of the states is −12.41 eV, and the next band begins 10.20 eV above that.", "The rest of the states lies in shells that aren't named, such as most elements' outer s, or in no orbital, as between the atoms. At the conduction-band bottom it is so large that the named shells are a poor description. Most metals' empty p shells aren't projected on, so their neighbours' counts and shares take in part of that weight."]}, "run_times": {"this_property": ["Our DFT code, r²SCAN+rVV10 single point with density of states (4 atoms, 6×6×6 k-mesh, 14×14×14 k-mesh for the density of states): 14 s on 16 vCPUs (Intel Xeon)."]}}